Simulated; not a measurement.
{"property": "local vibrational modes of a defect", "host": "θ-Al₂O₃", "formula": "Al2O3", "defect": "Ga on a site of Al paired with an interstitial H", "symbol": "Ga_Al–H_i", "charge": "-1", "space_group_of_the_host": "C2/m", "series": ["Local modes of an interstitial H paired with another defect, in θ-Al₂O₃", "Local modes of Ga_Al–H_i in θ-Al₂O₃, by charge", "Local modes of Ga_Al–H_i(-1) across hosts"], "method": "Every value is calculated by DFT, and not measured, in the plane-wave PAW program VASP 6.6.1, and is in the meta-GGA r²SCAN unless it's under another method's name. The cell has 100 sites, on the lattice of r²SCAN in our DFT code, with one mean-value k-point, a cutoff of 500 eV and the PAW files Al, Ga_d_GW, H_GW and O_GW_new. Its charge has a uniform background, and its forces no correction for that. Each run began with a rough one in PBEsol, from neutral atoms, whose mismatch in charge can set off a BRMIX warning there. The form and spin that it starts from were the lowest at this charge in HSE06, in a search of many sites, shapes and spins in our DFT code, on an earlier build, in which this charge is stable for some Fermi levels. That leaves out states whose carrier spreads into the host's bands. Such a search misses a lower form in about 4% of cases. r²SCAN relaxed that start, and moved the light atom (H#1) by ±0.02 Å along three axes. The other force constants began as the perfect supercell's in r²SCAN, with guessed springs for new bonds. Those that a local mode needs were then calculated, by further moves along it, until at least 95% of it lay along calculated moves. That analysis is by our own code. To compare methods, the screened hybrid HSE06 and the GGAs PBEsol and RPBE were each set to relax the defect in that cell, and to move it there along the highest of those modes, up to three (only the highest of a degenerate set), allowing for a small change in their shape. All keep that one lattice. Each method's own would change its values. There is no dispersion term, spin–orbit coupling, temperature or zero-point expansion of the lattice.", "lab_check": "For modes of H, r²SCAN passed a check against 43 measured lines, mostly stretches, in Si, Ge, III–V and II–VI compounds and oxides. Taking the anharmonic fundamental where one is given, it was 3.3% off on average and 12% at worst, and its changes between defects in one host were 15% off, with the right sign in all 61 that were over 3%. Ten of those stretches have only a harmonic value, which was 5% too high on average. With the same anharmonic shifts, HSE06 was about 4% off (mostly too high), PBEsol 6% (mostly too low) and RPBE 3%. Over both H and heavier atoms, 45 isotope shifts were 4.6% off. Most of the measured lines were read in abstracts, reviews and tables, and no mode in a gap of the host's bands was among them.", "known_error": "In 95 defects in oxides, nitrides and other crystals with wide gaps, a cell of about twice this size changed local modes by 0.5% on average and 2.6% at most, but for one that relaxed otherwise. A 2×2×2 k-mesh changed those of about 120 defects by 0.2% on average and 3% at most. Harder PAW files at 950 eV changed 115 defects' modes by 0.5% on average and 7% at most. Moving every atom changed three defects' by at most 0.2%. A mode near a band's edge can count as local in one cell and not in another, and one can be missed if it's weakly localised, above all in a gap, or if it lies mostly on a displaced neighbour. Under 1,000 cm⁻¹ HSE06's values, which come from its forces, are now and then rough. ", "definitions": "A local mode here lies outside the perfect crystal's phonon bands (over 1% above their top, or in a gap and 2.5% clear of them), and has at least 30% of its kinetic energy on the light atoms and their neighbours. The defect's other atoms may have modes of their own, which are given apart, and only where they were calculated and lie over 2% above the bands. The point group is that of the atoms within about 3 Å of the defect, to 0.05 Å. Modes that it makes degenerate are given as one, at their mean, since the cell's shape and its k-points can split them, and can lower the point group too. Wavenumbers are harmonic unless they're called anharmonic, and are for each element's commonest isotope. Whether a mode shows in infrared absorption or Raman scattering isn't calculated. A light atom's force constants and own wavenumbers are with every other atom held, along its three principal axes, and aren't lines of a spectrum. Its quartiles are those of the wavenumbers among which its kinetic energy along that axis is shared once all atoms move. Inside the host's bands these are rough, since they rest mostly on the perfect crystal's force constants, and are no sharp lines. A small v is a vacancy.", "structure_in_r²SCAN": {"shape": "One H lies between the sites, with 2 Al at 1.61 Å. One Ga lies on a 4-fold site of Al, with 4 O at 1.82 to 1.87 Å. Those two atoms are 4.43 Å apart.", "point_group": "C1", "atoms_Å": {"H#1": "0.000 0.000 0.000", "Al#2": "0.929 -1.283 0.271", "Al#3": "0.934 1.289 0.271", "Ga#4": "1.010 -4.307 0.304"}, "largest_force_left_eV/Å": 0.002}, "electrons_in_r²SCAN": {"net_spin_μB": 0, "least_gap_within_one_spin_at_the_k_point_eV": 4.73, "energies_of_other_net_spins_above_it_unrelaxed_eV": {"2 μB": 5.44}}, "top_of_the_host's_phonon_bands_in_r²SCAN": "955 cm⁻¹, from the force constants of a perfect cell of 190 sites. Those lack the long-range field of the longest longitudinal optical waves, which may lie higher, or in a gap. Without that field a gap among the optical bands can also close, and a mode in it then isn't listed.", "local_modes": [{"r²SCAN_wavenumber_cm⁻¹": 2072, "degeneracy": 1, "lies": "117% above the host's phonon bands", "motion": "H#1 moves to and fro between Al#2 and Al#3, lengthening one distance as it shortens the other: an asymmetric stretch.", "shares_of_its_kinetic_energy": {"H#1": 0.98}, "moves_for_a_longest_of_1": {"H#1": "-0.04 1.00 -0.01"}, "changes_of_bonds_with_those_moves": {"H#1–Al#2": 0.84, "H#1–Al#3": -0.79}, "isotopes_in_r²SCAN": [{"change": "D in place of H at H#1", "wavenumber_cm⁻¹": 1483, "shift_cm⁻¹": -588.9, "ratio_of_H's_to_D's": 1.397}], "by_method_cm⁻¹": {"r²SCAN": 2072, "HSE06": 2039, "PBEsol": 1985, "RPBE": 2041}, "methods'_range_as_%_of_their_mean": 4.3}, {"r²SCAN_wavenumber_cm⁻¹": 1814, "degeneracy": 1, "lies": "90% above the host's phonon bands", "shares_of_its_kinetic_energy": {"H#1": 0.97}, "moves_for_a_longest_of_1": {"H#1": "-0.98 -0.04 -0.20"}, "changes_of_bonds_with_those_moves": {"H#1–Al#2": 0.58, "H#1–Al#3": 0.65}, "isotopes_in_r²SCAN": [{"change": "D in place of H at H#1", "wavenumber_cm⁻¹": 1302, "shift_cm⁻¹": -512.3, "ratio_of_H's_to_D's": 1.393}], "by_method_cm⁻¹": {"r²SCAN": 1814, "HSE06": 1792, "PBEsol": 1739, "RPBE": 1782}, "methods'_range_as_%_of_their_mean": 4.3}, {"r²SCAN_wavenumber_cm⁻¹": 1243, "degeneracy": 1, "lies": "30% above the host's phonon bands", "motion": "H#1 moves across its bonds to Al#2 and Al#3: a bend, or wag.", "shares_of_its_kinetic_energy": {"H#1": 0.92}, "moves_for_a_longest_of_1": {"H#1": "0.20 0.00 -0.98"}, "isotopes_in_r²SCAN": [{"change": "D in place of H at H#1", "no_value": "It then mixes with other modes, or no longer counts as local."}], "by_method_cm⁻¹": {"r²SCAN": 1243, "HSE06": 1221, "PBEsol": 1166, "RPBE": 1195}, "methods'_range_as_%_of_their_mean": 6.4}], "light_atoms_in_r²SCAN": [{"atom": "H#1", "neighbours_Å": {"Al#2": 1.607, "Al#3": 1.615}, "angle_between_them_°": 106, "principal_axes": [{"axis": "-0.04 1.00 -0.01", "force_constant_eV/Å²": 15.6, "own_wavenumber_cm⁻¹": 2050, "quartiles_cm⁻¹": [2070, 2070, 2070]}, {"axis": "0.98 0.04 0.20", "force_constant_eV/Å²": 11.9, "own_wavenumber_cm⁻¹": 1793, "quartiles_cm⁻¹": [1810, 1810, 1810]}, {"axis": "0.20 0.00 -0.98", "force_constant_eV/Å²": 5.38, "own_wavenumber_cm⁻¹": 1205, "quartiles_cm⁻¹": [1240, 1240, 1240]}], "harmonic_zero_point_energy_saved_by_D_meV": 91}], "bonds_by_method_Å": {"mean from H#1 to Al#2 and Al#3": {"r²SCAN": 1.611, "HSE06": 1.617, "PBEsol": 1.629, "RPBE": 1.614}}, "host_crystal": {"primitive_cell_Å": ["0.0000 2.9100 0.0000", "-1.3533 0.0000 5.4554", "5.9045 -1.4550 -0.0128"], "supercell_matrices": {"100 sites": [[-2, 1, 1], [-3, -1, -1], [0, -2, 0]]}}, "run_times": ["r²SCAN relaxation, force constants and local modes, in VASP, in the small cell (101 atoms): 2,134 s on 16 vCPUs (AMD EPYC).", "HSE06 relaxation and displacements, in VASP, in the small cell (101 atoms): 1,771 s on 32 vCPUs (AMD EPYC).", "PBEsol relaxation and displacements, in VASP, in the small cell (101 atoms): 326 s on 16 vCPUs (Intel Xeon).", "RPBE relaxation and displacements, in VASP, in the small cell (101 atoms): 464 s on 16 vCPUs (AMD EPYC).", "r²SCAN single point at another spin, in VASP, in the small cell (101 atoms): 188 s on 16 vCPUs (AMD EPYC)."]}